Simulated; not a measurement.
{"material": "Fd-3m LiGa(100) on P2₁2₁2₁ Rb₂S₅(001)", "family": "metals on semiconductors and insulators", "design": {"substrate": "Rb2S5", "film": "LiGa", "fit": 1}, "method": "One abrupt interface between two stoichiometric slabs in vacuum, at 0 K, with the film strained to the substrate. Indices are on the axes of each space group's standard setting. Each crystal was relaxed beforehand in r²SCAN+rVV10 in VASP. The learned potential PET-MAD ranked its faces and endings, and with D3 chose the arrangement, and but for magnetic metals and some other magnets set the film's thinning and inner displacements and each slab's far face, which DFT holds as they are. r²SCAN+rVV10 in our DFT code (PAW, 480 eV, dipole correction) relaxed up to 6 Å on each side of the interface, and the same atoms of each slab alone, for up to three pairs of endings. The values are those of the pair with the highest work of separation less the cost of its two cuts, which is the potential's less what the bare slabs gain in DFT. Band edges are those of the unstrained bulk crystals in HSE06, plus any spin–orbit shift from r²SCAN in VASP, lined up by the atoms' potentials in each slab's middle, and followed to the interface along any field there.", "check_against_measurements": {"summary": "The barriers were compared with published measurements on 249 pairs, whatever face was measured and with a pair's two barriers related by its measured gap, and were 0.45 eV off for electrons and 0.53 for holes (root mean square), with the largest misses on wide gaps. Their differences between two substrates under one metal beat predicting none, though for electrons only narrowly without the gaps of over 5 eV, but those between two metals on one substrate didn't: they were 0.44 eV off against 0.38, though 70% of those measured at 0.2 eV or more had the right sign. The works were compared with those of 62 pairs, mostly from liquid drops on ceramics or glass and then raised by 28% (the median by which the solid metals' calculated surface energies exceed their liquids' measured surface tensions), and were 0.76 J/m² too high on average, most of all on nitrides, SiC and diamond, and their differences were worse than predicting none (1.04 against 0.54 J/m²). The dipole is unchecked. Where two metals' barriers were calculated to differ by 0.65 eV or more, the measured difference was typically a third of that, so a ranking of metals is the calculation's, and may not hold in real contacts. The 25 electron barriers that were calculated at 0.6 eV or less, with 1.5 eV or more for holes, were 0.5 eV too low on average. About a fifth of the library was added after this comparison: most of its magnets, ordered alloys and semimetals, every crystal of over 24 atoms, and those with Pr, Nd or a noble gas. Eleven electron barriers with those metals, seven of them Cr's, were then 0.77 eV off, or 0.43 without Cr on BN, which was 2.2 eV too low. Three more were stopped unfinished.", "properties": {"electron barrier": {"bar": "missed, with an error in a change of substrate of 0.63 eV, against a bar of 0.40 and 1.31 for predicting no change", "least_change_taken_as_resolved": "0.65 eV"}, "hole barrier": {"bar": "missed, with an error in a change of substrate of 0.80 eV, against a bar of 0.40 and 1.71 for predicting no change", "least_change_taken_as_resolved": "0.8 eV"}}, "failed": {"a barrier's change between two metals on one substrate": "an error of 0.44 eV, against a bar of 0.40 and 0.38 for predicting no change", "work of separation": "an error in a change of 1.04 J/m², against a bar of 0.45 and 0.54 for predicting no change"}}, "known_limit": "Against measurements of liquid metals on crystals with a gap, this method's works of separation did worse than predicting no change. They are those of ideal, clean faces, and can be many times the measured ones, above all on diamond, SiC and nitrides.", "warnings": ["Only those faces of Rb₂S₅ that have small cells were tried, so it may have one of lower energy.", "Nothing tests how far the two crystals would react in time, or whether this interface could be grown. Other faces, endings or oxygen contents can give very different values."], "caution": "Some of these results are doubtful; see the notes after them.", "substrate": {"formula": "Rb2S5", "space_group": "P2_12_12_1", "lattice_lengths_A": [6.56, 6.819, 17.492], "face": "(001)", "cells_in_the_ending": 1, "outer_planes_before_relaxing": "S, RbS₂ at 0.7 Å, S at 1.2 Å, RbS at 3.1 Å", "on_the_relaxed_bare_face": "each element's outermost atom lies at a depth of 0.0 Å for S and 0.5 Å for Rb", "hse06_gap_eV": 2.76, "r2scan_rvv10_gap_without_spin_orbit_coupling_eV": 1.99, "spin_orbit_coupling_included": true, "bare_ionisation_energy_eV": 5.16, "bare_electron_affinity_eV": 2.4}, "film": {"formula": "LiGa", "space_group": "Fd-3m", "lattice_lengths_A": [6.139, 6.139, 6.139], "face": "(100)", "cells_in_the_ending": 1, "outer_planes_before_relaxing": "LiGa, LiGa at 1.5 Å", "on_the_relaxed_bare_face": "each element's outermost atom lies at a depth of 0.0 Å for Li and 0.5 Å for Ga", "note": "The lattice lengths are the unstrained crystal's, and the bare levels the strained film's.", "bare_work_function_eV": 3.72}, "fit": "5 cells of LiGa(100) on 2 of Rb₂S₅(001), with [031] along [110], in 89.5 Å² and 164 atoms; the film is strained by −0.7% and −4.4% in the plane and +2.6% along its normal", "values": {"electron_barrier_eV": 0.48, "hole_barrier_eV": 2.28, "work_of_separation_J_per_m2": 1.09, "shortest_distance_across_A": 2.32, "interface_dipole_eV": 0.84}, "standard_errors": {}, "definitions": {"electron_barrier_eV": "The substrate's conduction edge less the Fermi level.", "hole_barrier_eV": "The Fermi level less the substrate's valence edge.", "work_of_separation_J_per_m2": "The energy to part the interface into two relaxed slabs, with the film still strained.", "shortest_distance_across_A": "The shortest distance between an atom of the substrate and one of the film.", "interface_dipole_eV": "How far joining raises the film's levels against the substrate's, from where a common vacuum level puts them."}, "search": ["the learned potential PET-MAD, with D3's dispersion, relaxed 32 placings, and has a work of separation of 1.29 J/m² for this one", "Rb₂S₅ ends, before relaxing and in one cell of its face, in S, RbS₂ at 0.7 Å, S at 1.2 Å, RbS at 3.1 Å", "LiGa ends, before relaxing and in one cell of its face, in LiGa, LiGa at 1.5 Å"], "other_endings": [], "bonding": "shortest distance across 2.32 Å (Li–S, the film's atom first); contacts within 1.17 times their covalent radii and 0.7 Å of both atoms' shortest: Li–S 13.4 per nm² at 2.32–2.61 Å, Ga–S 4.5 per nm² at 2.36–2.43 Å, Li–Rb 1.1 per nm² at 3.22 Å, Ga–Rb 1.1 per nm² at 3.45 Å", "structure": {"cell_A": [[6.56, 6.819, 0.0], [-6.56, 6.819, 0.0], [0.0, 0.0, 51.84]], "symbols": "S Rb S S S S Rb Rb S S S S Rb S S Rb S S S S Rb Rb S S S S Rb S S Rb S S S S Rb Rb S S S S Rb S S Rb S S S S Rb Rb S S S S Rb S S Rb S S S S Rb Rb S S S S Rb S S Rb S S S S Rb Rb S S S S Rb S Li Ga Li Ga Li Ga Li Ga Li Ga Li Ga Li Ga Li Ga Li Ga Li Ga Li Ga Li Ga Li Ga Li Ga Li Ga Li Ga Li Ga Li Ga Li Ga Li Ga Li Ga Li Ga Li Ga Li Ga Li Ga Li Ga Li Ga Li Ga Li Ga Li Ga Li Ga Li Ga Li Ga Li Ga Li Ga Li Ga Li Ga Li Ga Li Ga Li Ga", "substrate_atoms": 84, "positions_from_the_learned_potential_A": [[-0.42, 9.48, 6.64], [2.84, 5.05, 7.2], [-3.61, 8.46, 7.21], [-1.64, 8.01, 7.44], [-0.42, 11.16, 7.91], [0.66, 4.0, 9.62], [-5.78, 7.39, 9.78], [-2.5, 9.66, 10.3], [3.9, 6.25, 10.5], [2.83, 5.95, 12.22], [1.69, 2.27, 12.67], [-0.28, 8.52, 12.77], [-0.5, 11.95, 12.9], [-3.64, 7.61, 13.47], [3.64, 4.2, 15.38], [0.5, 1.72, 15.95], [0.28, 5.11, 16.08], [4.87, 5.68, 16.17], [-2.83, 9.36, 16.62], [2.68, 2.86, 18.35], [2.5, 6.27, 18.54], [-0.78, 10.78, 19.05], [-0.6, 7.37, 19.24], [0.45, 0.87, 20.97], [1.59, 4.55, 21.42], [3.56, 5.11, 21.51], [-2.78, 8.51, 21.64], [0.36, 6.03, 22.21], [-0.36, 9.44, 24.12], [2.78, 5.1, 24.69], [-3.56, 8.52, 24.82], [-1.59, 7.96, 24.92], [-0.45, 11.1, 25.37], [0.68, 4.07, 27.1], [-5.65, 7.47, 27.11], [-2.53, 9.79, 27.74], [2.8, 6.06, 29.7], [2.49, 5.39, 31.69], [-4.59, 8.85, 30.09], [-1.02, 9.32, 32.28], [-0.64, 12.2, 30.22], [-3.54, 7.17, 30.79], [-0.42, 2.66, 6.64], [-3.72, 5.05, 7.2], [2.95, 8.46, 7.21], [4.92, 8.01, 7.44], [-0.42, 4.34, 7.91], [0.66, 10.82, 9.62], [0.78, 7.39, 9.78], [-2.5, 2.84, 10.3], [-2.66, 6.25, 10.5], [-3.73, 5.95, 12.22], [1.69, 9.09, 12.67], [-0.28, 1.7, 12.77], [-0.5, 5.13, 12.9], [2.92, 7.61, 13.47], [-2.92, 4.2, 15.38], [0.5, 8.54, 15.95], [0.28, 11.93, 16.08], [-1.69, 5.68, 16.17], [3.73, 9.36, 16.62], [2.68, 9.68, 18.35], [-4.06, 6.27, 18.54], [-0.78, 3.96, 19.05], [5.96, 7.37, 19.24], [0.45, 7.69, 20.97], [1.59, 11.37, 21.42], [-3.0, 5.11, 21.51], [3.78, 8.51, 21.64], [0.36, 12.85, 22.21], [-0.36, 2.62, 24.12], [-3.78, 5.1, 24.69], [3.0, 8.52, 24.82], [4.97, 7.96, 24.92], [-0.45, 4.28, 25.37], [0.56, 10.86, 27.16], [0.74, 7.47, 27.31], [-2.49, 2.77, 27.9], [-2.63, 6.18, 27.76], [-3.77, 5.65, 29.38], [0.09, 8.99, 30.54], [-0.07, 1.89, 30.31], [-0.45, 5.44, 30.13], [3.67, 8.75, 32.6], [-2.92, 8.57, 45.2], [-0.29, 9.94, 44.71], [-0.95, 7.9, 43.15], [-2.26, 10.62, 43.16], [-0.29, 9.94, 41.56], [-2.92, 8.58, 41.48], [-2.27, 10.62, 39.93], [-0.95, 7.9, 39.92], [-2.89, 8.58, 38.32], [-0.29, 9.94, 38.35], [-0.9, 8.01, 36.68], [-2.2, 10.62, 36.74], [-0.33, 10.06, 34.63], [-2.95, 8.51, 35.21], [-3.36, 9.97, 31.97], [-1.08, 7.52, 33.75], [1.01, 7.21, 45.2], [3.64, 8.58, 44.71], [2.99, 6.53, 43.15], [1.67, 9.26, 43.16], [3.64, 8.58, 41.56], [1.02, 7.21, 41.48], [1.67, 9.26, 39.93], [2.98, 6.53, 39.92], [1.02, 7.21, 38.29], [3.6, 8.58, 38.35], [3.01, 6.55, 36.67], [1.63, 9.27, 36.68], [3.63, 8.7, 35.01], [1.02, 7.17, 35.09], [1.58, 9.83, 32.18], [3.05, 6.65, 33.58], [-4.24, 4.48, 45.2], [-1.61, 5.85, 44.71], [-2.26, 3.8, 43.15], [-3.57, 6.53, 43.16], [-1.61, 5.85, 41.56], [-4.23, 4.49, 41.48], [-3.58, 6.53, 39.93], [-2.27, 3.81, 39.92], [-4.26, 4.46, 38.33], [-1.59, 5.85, 38.34], [-2.31, 3.76, 36.75], [-3.59, 6.51, 36.85], [-1.65, 5.77, 35.33], [-4.27, 4.54, 35.12], [-3.67, 6.53, 33.15], [-2.18, 4.0, 33.68], [-0.3, 3.12, 45.2], [2.33, 4.49, 44.71], [1.67, 2.44, 43.15], [0.36, 5.17, 43.16], [2.33, 4.49, 41.56], [-0.3, 3.12, 41.48], [0.36, 5.17, 39.93], [1.67, 2.44, 39.92], [-0.3, 3.14, 38.31], [2.36, 4.5, 38.34], [1.7, 2.49, 36.79], [0.43, 5.16, 36.75], [2.51, 4.41, 35.03], [-0.27, 3.1, 35.23], [0.47, 4.96, 33.21], [1.62, 2.24, 33.82], [4.95, 5.85, 45.2], [-5.54, 7.21, 44.71], [0.36, 11.99, 43.15], [-0.95, 1.08, 43.16], [-5.54, 7.21, 41.56], [4.95, 5.85, 41.48], [-0.95, 1.08, 39.93], [0.36, 11.99, 39.92], [4.95, 5.83, 38.32], [-5.57, 7.21, 38.34], [0.33, 11.9, 36.68], [5.52, 7.9, 36.8], [-5.58, 7.24, 35.42], [5.02, 5.87, 35.08], [-0.56, 1.45, 32.6], [0.47, 12.43, 33.56]], "relaxed_positions_A": [[-0.42, 9.48, 6.64], [2.84, 5.05, 7.2], [-3.61, 8.46, 7.21], [-1.64, 8.01, 7.44], [-0.42, 11.16, 7.91], [0.66, 4.0, 9.62], [-5.78, 7.39, 9.78], [-2.5, 9.66, 10.3], [3.9, 6.25, 10.5], [2.83, 5.95, 12.22], [1.69, 2.27, 12.67], [-0.28, 8.52, 12.77], [-0.5, 11.95, 12.9], [-3.64, 7.61, 13.47], [3.64, 4.2, 15.38], [0.5, 1.72, 15.95], [0.28, 5.11, 16.08], [4.87, 5.68, 16.17], [-2.83, 9.36, 16.62], [2.68, 2.86, 18.35], [2.5, 6.27, 18.54], [-0.78, 10.78, 19.05], [-0.6, 7.37, 19.24], [0.45, 0.87, 20.97], [1.59, 4.55, 21.42], [3.56, 5.11, 21.51], [-2.78, 8.51, 21.64], [0.36, 6.03, 22.21], [-0.36, 9.44, 24.12], [2.78, 5.1, 24.69], [-3.56, 8.52, 24.82], [-1.59, 7.96, 24.92], [-0.45, 11.1, 25.37], [0.65, 4.06, 27.08], [-5.66, 7.46, 27.17], [-2.51, 9.83, 27.84], [2.79, 6.02, 29.45], [2.49, 5.37, 31.6], [-4.64, 8.88, 30.04], [-0.99, 9.4, 32.24], [-0.74, 12.24, 30.3], [-3.59, 7.25, 30.81], [-0.42, 2.66, 6.64], [-3.72, 5.05, 7.2], [2.95, 8.46, 7.21], [4.92, 8.01, 7.44], [-0.42, 4.34, 7.91], [0.66, 10.82, 9.62], [0.78, 7.39, 9.78], [-2.5, 2.84, 10.3], [-2.66, 6.25, 10.5], [-3.73, 5.95, 12.22], [1.69, 9.09, 12.67], [-0.28, 1.7, 12.77], [-0.5, 5.13, 12.9], [2.92, 7.61, 13.47], [-2.92, 4.2, 15.38], [0.5, 8.54, 15.95], [0.28, 11.93, 16.08], [-1.69, 5.68, 16.17], [3.73, 9.36, 16.62], [2.68, 9.68, 18.35], [-4.06, 6.27, 18.54], [-0.78, 3.96, 19.05], [5.96, 7.37, 19.24], [0.45, 7.69, 20.97], [1.59, 11.37, 21.42], [-3.0, 5.11, 21.51], [3.78, 8.51, 21.64], [0.36, 12.85, 22.21], [-0.36, 2.62, 24.12], [-3.78, 5.1, 24.69], [3.0, 8.52, 24.82], [4.97, 7.96, 24.92], [-0.45, 4.28, 25.37], [0.55, 10.86, 27.15], [0.7, 7.46, 27.37], [-2.53, 2.75, 28.03], [-2.63, 6.22, 27.74], [-3.76, 5.68, 29.38], [0.05, 9.04, 30.42], [-0.1, 1.9, 30.3], [-0.47, 5.52, 30.21], [3.68, 8.66, 32.56], [-2.91, 8.57, 45.26], [-0.28, 9.94, 44.77], [-0.93, 7.89, 43.21], [-2.24, 10.62, 43.22], [-0.28, 9.94, 41.62], [-2.9, 8.57, 41.54], [-2.25, 10.62, 39.99], [-0.93, 7.89, 39.98], [-2.89, 8.58, 38.35], [-0.26, 9.92, 38.37], [-0.89, 7.97, 36.68], [-2.18, 10.62, 36.76], [-0.32, 9.98, 34.7], [-2.9, 8.55, 35.19], [-3.33, 10.01, 31.96], [-1.06, 7.52, 33.66], [1.03, 7.21, 45.26], [3.66, 8.57, 44.77], [3.0, 6.53, 43.21], [1.69, 9.26, 43.22], [3.66, 8.58, 41.62], [1.03, 7.21, 41.54], [1.69, 9.26, 39.99], [3.0, 6.53, 39.98], [1.03, 7.22, 38.33], [3.62, 8.57, 38.38], [3.01, 6.54, 36.68], [1.67, 9.27, 36.69], [3.64, 8.67, 34.97], [1.02, 7.19, 35.08], [1.57, 9.69, 32.14], [3.06, 6.55, 33.58], [-4.22, 4.48, 45.26], [-1.59, 5.85, 44.77], [-2.24, 3.8, 43.21], [-3.56, 6.53, 43.22], [-1.59, 5.85, 41.62], [-4.21, 4.48, 41.54], [-3.56, 6.53, 39.99], [-2.25, 3.8, 39.98], [-4.23, 4.46, 38.37], [-1.57, 5.84, 38.36], [-2.3, 3.74, 36.75], [-3.56, 6.5, 36.81], [-1.63, 5.74, 35.25], [-4.24, 4.5, 35.12], [-3.67, 6.56, 33.17], [-2.2, 3.96, 33.56], [-0.28, 3.12, 45.26], [2.35, 4.48, 44.77], [1.69, 2.44, 43.21], [0.38, 5.16, 43.22], [2.35, 4.48, 41.62], [-0.28, 3.12, 41.54], [0.38, 5.16, 39.99], [1.69, 2.44, 39.98], [-0.28, 3.13, 38.35], [2.37, 4.49, 38.36], [1.72, 2.48, 36.75], [0.44, 5.16, 36.74], [2.54, 4.41, 35.03], [-0.27, 3.12, 35.21], [0.49, 5.04, 33.25], [1.65, 2.3, 33.79], [4.97, 5.84, 45.26], [-5.52, 7.21, 44.77], [0.38, 11.98, 43.21], [-0.93, 1.07, 43.22], [-5.52, 7.21, 41.62], [4.97, 5.85, 41.54], [-0.93, 1.07, 39.99], [0.38, 11.99, 39.98], [4.97, 5.84, 38.36], [-5.55, 7.21, 38.35], [0.35, 11.91, 36.68], [5.53, 7.89, 36.78], [-5.57, 7.24, 35.34], [5.03, 5.85, 35.09], [-0.53, 1.38, 32.64], [0.46, 12.32, 33.53]], "largest_force_eV_per_A": 0.036}, "notes_on_the_results": {"warnings": ["The joined cell has rearranged, moving an atom of S in Rb₂S₅ by 2.3 Å and an atom of Li in LiGa by 2.1 Å, and another search could end elsewhere.", "The crystals have begun to react or mix, and the values include that. These atoms have lost at least half of their shortest bonds to their own crystal, and are bonded to the other: 3 S of Rb₂S₅ (from S to Li) and 2 Li of LiGa (from Ga to S)."]}, "run_times": ["structure search with the learned potential PET-MAD and D3 (164 atoms): 270 s on 16 vCPUs (AMD EPYC).", "r²SCAN+rVV10 potentials and edges of a bulk crystal in our DFT code (28 atoms): 16 s on 16 vCPUs (AMD EPYC).", "HSE06 band edges of a bulk crystal in our DFT code (28 atoms): 35 s on 60 vCPUs (Intel Xeon).", "r²SCAN+rVV10 relaxation of a slab in our DFT code, 3 runs (80 to 164 atoms): 46 to 327 s each on 16 vCPUs (Intel Xeon).", "r²SCAN+rVV10 single point of a slab in our DFT code (164 atoms): 154 s on 60 vCPUs (Intel Xeon).", "r²SCAN+rVV10 single point of a slab in our DFT code, 2 runs (80 to 84 atoms): 63 to 95 s each on 16 vCPUs (Intel Xeon)."]}